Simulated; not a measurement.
{"formula": "SrInTaO5", "space_group": "C2/c", "property": "elastic stiffness", "method": {"name": "r²SCAN, from the stresses under small strains with the atoms relaxed, at 0 K", "program": "dft", "known_error": "In our tests of r²SCAN on semiconductors and insulators without moments, the bulk modulus was typically 6% from the measured one (167 crystals), and the shear modulus 4%, mostly too high (57)."}, "notes": ["The values leave out spin–orbit coupling.", "The remaining notes are on the crystal's structure and ground state.", "In a wide-gap oxide of Ti, V, Nb, Ta, Mo or W, the gap in r²SCAN is typically 0 to 15% below the measured edge of absorption, by our tests."], "caution": "Some of these results are doubtful; see the notes after them.", "values": {"bulk_modulus_GPa": null, "shear_modulus_GPa": null, "young_modulus_GPa": null, "poisson_ratio": null, "elastically_stable": null, "elastic_constants_GPa": null, "density_g_per_cm3": 6.44}, "structure": {"cell": {"a": 7.091, "b": 9.601, "c": 7.678, "beta": 113.99}, "sites": [["Sr", "4e", 0, 0.3234, 0.25], ["In", "4e", 0, 0.6885, 0.25], ["Ta", "4a", 0, 0, 0], ["O", "4e", 0, 0.0516, 0.25], ["O", "8f", 0.0956, 0.196, 0.5801], ["O", "8f", 0.2068, 0.4515, 0.9198]], "relaxed_in": "r²SCAN", "starting_structure": "a guess, made by putting other elements into a known structure and scaling its cell"}, "ground_state": {"method": "r²SCAN", "program": "dft", "energy_above_hull_meV_per_atom": 105, "magnetic_order": "none"}, "notes_on_the_results": {"notes": ["A strain of about 1% moves atoms by up to 0.16 Å, too far for the stresses to be taken as linear in it, so there are no reliable elastic constants. The crystal is very soft along that motion, or unstable. Atoms of the site O3, counting that element's sites in the structure's order, move furthest, one of them roughly along [01−1], under the strain ε₂ = −1%, ε₄ = +1.5% (x along a and y in the plane of a and b).", "A linear fit to the stresses all the same gives, in GPa, C₁₁ = 108, C₁₂ = 65.8, C₁₃ = 59.3, C₂₂ = 191, C₂₃ = 81.9, C₃₃ = 221, C₄₄ = −21.9, C₅₅ = 67.0, C₆₆ = 1.8, C₁₅ = 47.3, C₂₅ = 2.6, C₃₅ = −16.1, C₄₆ = 64.6 (atoms relaxed under strains of about 1%, x along a and y in the plane of a and b). By those the crystal would be mechanically unstable, but such a fit can't show that it is. These numbers may be far off, and don't count as results."]}, "run_times": {"this_property": ["r²SCAN relaxation in a fixed cell for the elastic constants, 8 runs (16 atoms, 84 k-points): from 14 s (5 steps) to 24 s (7 steps) on 16 vCPUs (AMD EPYC), summing to 2.4 min."]}}